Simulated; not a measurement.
{"series": "Adsorption of OH on bare oxides", "what_changes": "the oxide", "about": "These values are gathered from the members' own records, and the series may have further members that aren't given here. A pair of members is compared in the methods that have both. The methods disagree on it if two put it in opposite orders, each by more than any stated margin, and it's otherwise too close to tell if one is within that margin. Signs are counted likewise. A percentage is null where the mean size is within the margin. Agreement between methods doesn't show that they're right.", "quantities": [{"quantity": "adsorption energy, in eV", "methods_and_checks": ["Plane-wave PAW DFT, with one adsorbate in a periodic slab's cell. A learned potential proposed the poses, r²SCAN+rVV10 relaxed the best, and the other functionals took its lowest structure, which they relaxed again on metals and left as it was elsewhere, so another form may be lower in them. Each value is for the lowest structure found in which the adsorbate stays whole, counted from the clean slab and the free adsorbate, and is negative for binding. A member that reacted in every start, or in effect in its lowest structure, is missing. Reactions weren't searched for and no barrier was calculated, so a member with no remark on a lower product may be only metastable too. Members can also differ in their cell, as each one's coverage shows, and unlike surfaces in their slab's thickness and in how fully they're ended."], "members": [{"member": "bare MgO(100)", "note": "0.7 per nm²; O bonded to the surface's Mg at 2.21 Å; its class is unchecked against measurements", "r²SCAN+rVV10": -1.17, "rev-vdW-DF2": -1.3, "RPBE-D3": -1.13, "HSE06-D3": -0.93, "ωB97M-V": -0.83}, {"member": "bare α-Al₂O₃(0001)", "note": "0.7 per nm²; O bonded to the surface's Al at 1.73 Å; its class is unchecked against measurements", "r²SCAN+rVV10": -2.11, "rev-vdW-DF2": -2.39, "RPBE-D3": -2.2, "HSE06-D3": -1.66, "ωB97M-V": -1.48}, {"member": "bare α-quartz SiO₂(0001), closed by siloxane bridges", "note": "0.7 per nm²; O bonded to the surface's Si at 1.61 Å, with 1 Si–O bond of the slab opened; its class is unchecked against measurements", "r²SCAN+rVV10": -1.0, "rev-vdW-DF2": -1.14, "RPBE-D3": -1.04, "HSE06-D3": -0.82, "ωB97M-V": -0.9}, {"member": "bare anatase TiO₂(101)", "note": "0.9 per nm²; O bonded to the surface's Ti at 2.10 Å; its class is unchecked against measurements", "r²SCAN+rVV10": -0.92, "rev-vdW-DF2": -1.0, "RPBE-D3": -0.76, "HSE06-D3": -0.7, "ωB97M-V": -0.65}, {"member": "bare NiO(100)", "note": "0.7 per nm²; O bonded to the surface's Ni at 1.82 Å; its class is unchecked against measurements; its own record has a doubt", "r²SCAN+rVV10": -1.9, "rev-vdW-DF2": -2.49, "RPBE-D3": -2.23, "HSE06-D3": -1.12}, {"member": "bare Cu₂O(111)", "note": "0.8 per nm²; O bonded to the surface's Cu at 1.83 Å; counted from a metastable form of the clean slab; its class is unchecked against measurements; its own record has a doubt", "r²SCAN+rVV10": -3.2, "rev-vdW-DF2": -3.14, "RPBE-D3": -2.89, "HSE06-D3": -2.93}, {"member": "bare wurtzite ZnO(10-10)", "note": "0.7 per nm²; O bonded to the surface's Zn at 1.99 Å; on a denser k-mesh than usual; this state may have a partly filled band, so its energy may depend more than usual on the coverage; its class is unchecked against measurements; its own record has a doubt", "r²SCAN+rVV10": -1.9, "rev-vdW-DF2": -2.1, "RPBE-D3": -1.96}, {"member": "bare β-Ga₂O₃(010)", "note": "0.7 per nm²; O bonded to the surface's Ga at 1.93 Å; counted from a metastable form of the clean slab; on a denser k-mesh than usual; this state may have a partly filled band, so its energy may depend more than usual on the coverage; its class is unchecked against measurements; its own record has a doubt", "r²SCAN+rVV10": -3.3, "rev-vdW-DF2": -3.41, "RPBE-D3": -3.13}, {"member": "bare bixbyite Y₂O₃(111)", "note": "0.5 per nm²; O bonded to the surface's Y at 2.42 Å; its class is unchecked against measurements", "r²SCAN+rVV10": -2.5, "rev-vdW-DF2": -2.6, "RPBE-D3": -2.31, "HSE06-D3": -2.22, "ωB97M-V": -2.39}, {"member": "bare monoclinic ZrO₂(-111)", "note": "0.8 per nm²; O bonded to the surface's Zr at 2.17 Å; its class is unchecked against measurements", "r²SCAN+rVV10": -1.9, "rev-vdW-DF2": -1.87, "RPBE-D3": -1.55, "HSE06-D3": -1.66, "ωB97M-V": -1.81}, {"member": "bare α-MoO₃(010)", "note": "0.8 per nm²; no bond to the surface; its class is unchecked against measurements", "r²SCAN+rVV10": -0.3, "rev-vdW-DF2": -0.22, "RPBE-D3": -0.18, "HSE06-D3": -0.17, "ωB97M-V": -0.25}, {"member": "bare bixbyite In₂O₃(111)", "note": "0.6 per nm²; O bonded to the surface's In at 2.23 Å; its class is unchecked against measurements", "r²SCAN+rVV10": -1.84, "rev-vdW-DF2": -1.8, "RPBE-D3": -1.54, "HSE06-D3": -1.57, "ωB97M-V": -1.69}, {"member": "bare rutile SnO₂(110)", "note": "0.8 per nm²; O bonded to the surface's Sn at 2.07 Å; its class is unchecked against measurements", "r²SCAN+rVV10": -1.72, "rev-vdW-DF2": -1.76, "RPBE-D3": -1.52, "HSE06-D3": -1.42, "ωB97M-V": -1.42}, {"member": "bare hexagonal La₂O₃(0001)", "note": "0.8 per nm²; O bonded to the surface's La at 2.44 Å; its class is unchecked against measurements", "r²SCAN+rVV10": -1.57, "rev-vdW-DF2": -1.69, "RPBE-D3": -1.44, "HSE06-D3": -1.38, "ωB97M-V": -1.25}, {"member": "bare monoclinic HfO₂(-111)", "note": "0.8 per nm²; O bonded to the surface's Hf at 2.15 Å; its class is unchecked against measurements", "r²SCAN+rVV10": -2.02, "rev-vdW-DF2": -1.98, "RPBE-D3": -1.67, "HSE06-D3": -1.78, "ωB97M-V": -1.93}, {"member": "bare monoclinic WO₃(001)", "note": "0.9 per nm²; O bonded to the surface's W at 2.19 Å, hydrogen-bonded; its class is unchecked against measurements", "r²SCAN+rVV10": -1.07, "rev-vdW-DF2": -1.11, "RPBE-D3": -0.68, "HSE06-D3": -0.66, "ωB97M-V": -0.83}], "agreement": {"margin": 0.05, "all methods": {"on_each_member's_sign": {"agree": 16, "disagree": 0}, "on_each_pair's_order": {"agree": 100, "disagree": 13, "too_close_to_tell": 7}}, "rev-vdW-DF2 against r²SCAN+rVV10": {"on_each_member's_sign": {"agree": 16, "disagree": 0}, "on_each_pair's_order": {"agree": 112, "disagree": 3, "too_close_to_tell": 5}, "mean_difference": -0.0988, "mean_absolute_difference_as_percent_of_the_mean_size": 7.3, "mean_absolute_difference_in_changes_between_members_as_percent_of_their_mean_size": 18.8}, "RPBE-D3 against r²SCAN+rVV10": {"on_each_member's_sign": {"agree": 16, "disagree": 0}, "on_each_pair's_order": {"agree": 109, "disagree": 4, "too_close_to_tell": 7}, "mean_difference": 0.137, "mean_absolute_difference_as_percent_of_the_mean_size": 11.4, "mean_absolute_difference_in_changes_between_members_as_percent_of_their_mean_size": 24.5}, "HSE06-D3 against r²SCAN+rVV10": {"on_each_member's_sign": {"agree": 14, "disagree": 0}, "on_each_pair's_order": {"agree": 82, "disagree": 5, "too_close_to_tell": 4}, "mean_difference": 0.3, "mean_absolute_difference_as_percent_of_the_mean_size": 18.1, "mean_absolute_difference_in_changes_between_members_as_percent_of_their_mean_size": 18.7}, "ωB97M-V against r²SCAN+rVV10": {"on_each_member's_sign": {"agree": 12, "disagree": 0}, "on_each_pair's_order": {"agree": 60, "disagree": 5, "too_close_to_tell": 1}, "mean_difference": 0.224, "mean_absolute_difference_as_percent_of_the_mean_size": 14.8, "mean_absolute_difference_in_changes_between_members_as_percent_of_their_mean_size": 24.4}}}]}